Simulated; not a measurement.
{"formula": "Sc8CoIn3", "space_group": "P6_3mc", "property": "Bader charges", "method": {"name": "r²SCAN, with Bader's analysis of the density", "program": "our DFT code", "known_error": "In our tests on over 100 crystals, our DFT code's and VASP's mean charges of an element differed by 0.01 e in the median, and by about 0.3 e at most, in perchlorates, where our DFT code's match a calculation with all the electrons."}, "notes": ["Sites are numbered by element in the order of the structure's list, and are given only where an element's atoms differ by 0.05 e or more.", "A Bader charge is not an oxidation state: in a salt it's usually smaller, and in an alloy it also counts how the atoms share the space.", "Our own script averages the atoms' charges, and gives any maximum of the density on a bond between two like atoms of a non-metal or metalloid to those atoms.", "Electrons between the atoms, as in an electride, count as an atom's unless the density has a maximum there.", "The remaining notes are on the crystal's structure and ground state.", "r²SCAN can give a metal moments that are too large, or that the real one lacks, and can choose the wrong order."], "caution": "The crystal's structure or ground state is in some doubt; see the notes after the results.", "values": {"mean_charges_e": {"Sc": 1.3, "Co": -3.21, "In": -2.4}, "charges_of_unlike_sites_e": {"Sc1": 1.36, "Sc2": 1.32, "Sc3": 1.28, "Sc4": 1.3}, "mean_basin_volumes_Å3": {"Sc": 13.9, "Co": 34.0, "In": 39.8}}, "structure": {"cell": {"a": 9.706, "c": 6.484}, "sites": [["Sc", "2a", 0, 0, 0], ["Sc", "2b", "1/3", "2/3", 0.102], ["Sc", "6c", 0.1798, 0.8202, 0.7756], ["Sc", "6c", 0.469, 0.531, 0.4923], ["Co", "2b", "1/3", "2/3", 0.7125], ["In", "6c", 0.1633, 0.8367, 0.245]], "relaxed_in": "r²SCAN", "starting_structure": "a guess, made by putting other elements into another crystal's structure, and relaxing or resizing it with learned potentials"}, "ground_state": {"method": "r²SCAN", "program": "our DFT code", "energy_above_hull_meV_per_atom": 0, "magnetic_order": "antiferromagnetic", "kind_of_order_is_decided_in_this_method": false}, "notes_on_the_results": {"notes": ["The remaining notes are on the crystal's structure and ground state.", "The magnetic order is undecided, since the lowest states are too close to rank with confidence."]}, "run_times": {"this_property": ["Our DFT code, r²SCAN single point with Bader charges (48 atoms, 100 k-points, spin-polarised): 21 min on 16 vCPUs (AMD EPYC)."]}}